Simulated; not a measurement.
{"series": "Local modes of H_i in wurtzite GaN, by charge", "what_changes": "the charge", "about": "These values are gathered from the members' own records, and the series may have further members that aren't given here. A pair of members is compared in the methods that have both. The methods disagree on it if two put it in opposite orders, each by more than any stated margin, and it's otherwise too close to tell if one is within that margin. Signs are counted likewise. A percentage is null where the mean size is within the margin. Agreement between methods doesn't show that they're right.", "quantities": [{"quantity": "the harmonic wavenumber of the highest local vibrational mode of the defect's light atoms and their neighbours, in cm⁻¹", "methods_and_checks": ["Plane-wave PAW DFT in VASP, by finite displacements, in cells of 64 to 224 sites. Each method relaxes the defect itself, on one fixed lattice. A mode counts as local only outside the host's phonon bands, so a defect with none may still vibrate faster than one whose mode lies in a gap between them. Another method's value is for the mode that is highest in r²SCAN, though it may not be that method's own highest. It's r²SCAN's value times their ratio, which may be from a smaller cell or fewer k-points. A small v is a vacancy. For modes of H, r²SCAN passed a check against 43 measured lines, mostly stretches, in Si, Ge, III–V and II–VI compounds and oxides. Taking the anharmonic fundamental where one is given, it was 3.3% off on average and 12% at worst, and its changes between defects in one host were 15% off, with the right sign in all 61 that were over 3%. Ten of those stretches have only a harmonic value, which was 5% too high on average. With the same anharmonic shifts, HSE06 was about 4% off (mostly too high), PBEsol 6% (mostly too low) and RPBE 3%."], "members": [{"member": "-1", "note": "In r²SCAN it lies 97% above the host's phonon bands. The light atom with the largest share is H (96%), which is nearest to Ga at 1.82 Å and Ga at 1.82 Å.", "r²SCAN": 1462.0, "HSE06": 1465.0, "PBEsol": 1399.0, "RPBE": 1419.0}, {"member": "+1", "note": "In r²SCAN it lies 381% above the host's phonon bands. The light atom with the largest share is H (94%), which is nearest to N at 1.01 Å and Ga at 1.91 Å.", "r²SCAN": 3568.0, "HSE06": 3652.0, "PBEsol": 3458.0, "RPBE": 3537.0}], "agreement": {"margin": 10.0, "all methods": {"on_each_member's_sign": {"agree": 2, "disagree": 0}, "on_each_pair's_order": {"agree": 1, "disagree": 0}}, "HSE06 against r²SCAN": {"on_each_member's_sign": {"agree": 2, "disagree": 0}, "on_each_pair's_order": {"agree": 1, "disagree": 0}, "mean_difference": 43.5, "mean_absolute_difference_as_percent_of_the_mean_size": 1.7, "mean_absolute_difference_in_changes_between_members_as_percent_of_their_mean_size": 3.8}, "PBEsol against r²SCAN": {"on_each_member's_sign": {"agree": 2, "disagree": 0}, "on_each_pair's_order": {"agree": 1, "disagree": 0}, "mean_difference": -86.5, "mean_absolute_difference_as_percent_of_the_mean_size": 3.4, "mean_absolute_difference_in_changes_between_members_as_percent_of_their_mean_size": 2.2}, "RPBE against r²SCAN": {"on_each_member's_sign": {"agree": 2, "disagree": 0}, "on_each_pair's_order": {"agree": 1, "disagree": 0}, "mean_difference": -37.0, "mean_absolute_difference_as_percent_of_the_mean_size": 1.5, "mean_absolute_difference_in_changes_between_members_as_percent_of_their_mean_size": 0.6}}}]}